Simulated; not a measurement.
{"material": "Pm-3m PdCu₃(100) on P-3m1 ZrS₂(0001)", "family": "metals on semiconductors and insulators", "design": {"substrate": "ZrS2", "film": "PdCu3", "fit": 1}, "method": "One abrupt interface between two stoichiometric slabs in vacuum, at 0 K, with the film strained to the substrate. Indices are on the axes of each space group's standard setting. Each crystal was relaxed beforehand in r²SCAN+rVV10 in VASP. The learned potential PET-MAD ranked its faces and endings, and with D3 chose the arrangement, and but for magnetic metals and some other magnets set the film's thinning and inner displacements and each slab's far face, which DFT holds as they are. r²SCAN+rVV10 in our DFT code (PAW, 480 eV, dipole correction) relaxed up to 6 Å on each side of the interface, and the same atoms of each slab alone, for up to three pairs of endings. The values are those of the pair with the highest work of separation less the cost of its two cuts, which is the potential's less what the bare slabs gain in DFT. Band edges are those of the unstrained bulk crystals in HSE06, plus any spin–orbit shift from r²SCAN in VASP, lined up by the atoms' potentials in each slab's middle, and followed to the interface along any field there.", "check_against_measurements": {"summary": "The barriers were compared with published measurements on 249 pairs, whatever face was measured and with a pair's two barriers related by its measured gap, and were 0.45 eV off for electrons and 0.53 for holes (root mean square), with the largest misses on wide gaps. Their differences between two substrates under one metal beat predicting none, though for electrons only narrowly without the gaps of over 5 eV, but those between two metals on one substrate didn't: they were 0.44 eV off against 0.38, though 70% of those measured at 0.2 eV or more had the right sign. The works were compared with those of 62 pairs, mostly from liquid drops on ceramics or glass and then raised by 28% (the median by which the solid metals' calculated surface energies exceed their liquids' measured surface tensions), and were 0.76 J/m² too high on average, most of all on nitrides, SiC and diamond, and their differences were worse than predicting none (1.04 against 0.54 J/m²). The dipole is unchecked. Where two metals' barriers were calculated to differ by 0.65 eV or more, the measured difference was typically a third of that, so a ranking of metals is the calculation's, and may not hold in real contacts. The 25 electron barriers that were calculated at 0.6 eV or less, with 1.5 eV or more for holes, were 0.5 eV too low on average. About a fifth of the library was added after this comparison: most of its magnets, ordered alloys and semimetals, every crystal of over 24 atoms, and those with Pr, Nd or a noble gas. Eleven electron barriers with those metals, seven of them Cr's, were then 0.77 eV off, or 0.43 without Cr on BN, which was 2.2 eV too low. Three more were stopped unfinished.", "properties": {"electron barrier": {"bar": "missed, with an error in a change of substrate of 0.63 eV, against a bar of 0.40 and 1.31 for predicting no change", "least_change_taken_as_resolved": "0.65 eV"}, "hole barrier": {"bar": "missed, with an error in a change of substrate of 0.80 eV, against a bar of 0.40 and 1.71 for predicting no change", "least_change_taken_as_resolved": "0.8 eV"}}, "failed": {"a barrier's change between two metals on one substrate": "an error of 0.44 eV, against a bar of 0.40 and 0.38 for predicting no change", "work of separation": "an error in a change of 1.04 J/m², against a bar of 0.45 and 0.54 for predicting no change"}}, "known_limit": "Against measurements of liquid metals on crystals with a gap, this method's works of separation did worse than predicting no change. They are those of ideal, clean faces, and can be many times the measured ones, above all on diamond, SiC and nitrides.", "warnings": ["Nothing tests whether the two crystals would react, or whether this interface could be grown. Other faces, endings or oxygen contents can give very different values."], "caution": "Some of these results are doubtful; see the notes after them.", "substrate": {"formula": "ZrS2", "space_group": "P-3m1", "lattice_lengths_A": [3.678, 3.678, 5.856], "face": "(0001)", "cells_in_the_ending": 1, "outer_planes_before_relaxing": "S, Zr at 1.4 Å, S at 2.9 Å", "hse06_gap_eV": 1.67, "r2scan_rvv10_gap_without_spin_orbit_coupling_eV": 1.17, "spin_orbit_coupling_included": true, "bare_ionisation_energy_eV": 6.84, "bare_electron_affinity_eV": 5.17}, "film": {"formula": "PdCu3", "space_group": "Pm-3m", "lattice_lengths_A": [3.665, 3.665, 3.665], "face": "(100)", "cells_in_the_ending": 1, "outer_planes_before_relaxing": "Cu₂, PdCu at 1.8 Å", "note": "The lattice lengths are the unstrained crystal's, and the bare levels the strained film's.", "bare_work_function_eV": 4.61}, "fit": "5 cells of PdCu₃(100) on 6 of ZrS₂(0001), with [010] along [11-20], in 70.3 Å² and 152 atoms; the film is strained by +4.3% and +0.3% in the plane and −2.9% along its normal", "values": {"electron_barrier_eV": 0.23, "hole_barrier_eV": 1.44, "work_of_separation_J_per_m2": 1.34, "shortest_distance_across_A": 2.21, "interface_dipole_eV": -0.79}, "standard_errors": {"work_of_separation_J_per_m2": 0.01, "electron_barrier_eV": 0.2, "hole_barrier_eV": 0.2, "interface_dipole_eV": 0.26, "shortest_distance_across_A": 0.02}, "definitions": {"electron_barrier_eV": "The substrate's conduction edge less the Fermi level.", "hole_barrier_eV": "The Fermi level less the substrate's valence edge.", "work_of_separation_J_per_m2": "The energy to part the interface into two relaxed slabs, with the film still strained.", "shortest_distance_across_A": "The shortest distance between an atom of the substrate and one of the film.", "interface_dipole_eV": "How far joining raises the film's levels against the substrate's, from where a common vacuum level puts them.", "standard_errors": "Rough allowances for tied endings, a field in a slab, charge in r²SCAN's bands or a semimetal's gap on the k-mesh. They aren't statistical, and leave out the method's own error."}, "search": ["the learned potential PET-MAD, with D3's dispersion, relaxed 32 placings of 2 pairs of endings, and has a work of separation of 1.62 J/m² for this one", "ZrS₂ ends, before relaxing and in one cell of its face, in S, Zr at 1.4 Å, S at 2.9 Å", "PdCu₃ ends, before relaxing and in one cell of its face, in Cu₂, PdCu at 1.8 Å"], "other_endings": ["in the same DFT with PdCu₃ ending in PdCu, Cu₂ at 1.8 Å, which ranks 0.01 J/m² behind: electron barrier 0.25 eV, hole barrier 1.42 eV, dipole −0.46 eV and work of separation 1.33 J/m² (its joined cell's furthest atom, of Zr, moved 0.27 Å; less sure, for charge in r²SCAN's own bands)", "another pair of endings ties with the first, in this ranking or in the potential's alone, so its values could have come first"], "bonding": "shortest distance across 2.21 Å (Cu–S, the film's atom first); contacts within 1.17 times their covalent radii and 0.7 Å of both atoms' shortest: Cu–S 14.2 per nm² at 2.21–2.42 Å", "structure": {"cell_A": [[3.678, 0.0, 0.0], [0.0, 19.111, 0.0], [0.0, 0.0, 48.0]], "symbols": "S Zr S S Zr S S Zr S S Zr S S Zr S S Zr S S Zr S S Zr S S Zr S S Zr S S Zr S S Zr S S Zr S S Zr S S Zr S S Zr S S Zr S S Zr S S Zr S S Zr S S Zr S S Zr S S Zr S S Zr S Pd Cu Cu Cu Pd Cu Cu Cu Pd Cu Cu Cu Pd Cu Cu Cu Pd Cu Cu Cu Pd Cu Cu Cu Pd Cu Cu Cu Pd Cu Cu Cu Pd Cu Cu Cu Pd Cu Cu Cu Pd Cu Cu Cu Pd Cu Cu Cu Pd Cu Cu Cu Pd Cu Cu Cu Pd Cu Cu Cu Pd Cu Cu Cu Pd Cu Cu Cu Pd Cu Cu Cu Pd Cu Cu Cu Pd Cu Cu Cu", "substrate_atoms": 72, "positions_from_the_learned_potential_A": [[1.84, 1.05, 6.66], [3.67, 19.1, 8.09], [3.68, 2.12, 9.53], [1.84, 1.06, 12.45], [0.0, 0.0, 13.89], [3.68, 2.12, 15.33], [1.84, 1.06, 18.31], [0.0, 0.0, 19.75], [3.68, 2.12, 21.19], [1.83, 1.13, 24.07], [3.67, 0.01, 25.43], [0.0, 2.07, 27.06], [3.68, 4.24, 6.66], [1.84, 3.17, 8.09], [1.84, 5.3, 9.53], [3.68, 4.25, 12.45], [1.84, 3.19, 13.89], [1.84, 5.31, 15.33], [3.68, 4.25, 18.31], [1.84, 3.19, 19.75], [1.84, 5.31, 21.19], [3.67, 4.22, 24.12], [1.83, 3.19, 25.56], [1.8, 5.38, 27.03], [1.84, 7.42, 6.66], [3.67, 6.36, 8.09], [3.68, 8.49, 9.53], [1.84, 7.43, 12.45], [3.68, 6.37, 13.89], [3.68, 8.49, 15.33], [1.84, 7.43, 18.31], [3.68, 6.37, 19.75], [3.68, 8.49, 21.19], [1.81, 7.43, 24.04], [3.65, 6.39, 25.46], [3.67, 8.52, 26.95], [3.68, 10.61, 6.66], [1.84, 9.54, 8.09], [1.84, 11.67, 9.53], [3.68, 10.62, 12.45], [1.84, 9.56, 13.89], [1.84, 11.68, 15.33], [3.68, 10.62, 18.31], [1.84, 9.56, 19.75], [1.84, 11.68, 21.19], [3.67, 10.68, 24.07], [1.82, 9.57, 25.43], [1.83, 11.63, 27.05], [1.84, 13.79, 6.66], [3.67, 12.73, 8.09], [3.68, 14.86, 9.53], [1.84, 13.8, 12.45], [3.68, 12.74, 13.89], [3.68, 14.86, 15.33], [1.84, 13.8, 18.31], [3.68, 12.74, 19.75], [3.68, 14.86, 21.19], [1.83, 13.78, 24.11], [3.67, 12.75, 25.55], [3.64, 14.94, 27.03], [3.68, 16.98, 6.66], [1.84, 15.91, 8.09], [1.84, 18.05, 9.53], [3.68, 16.99, 12.45], [1.84, 15.93, 13.89], [1.84, 18.05, 15.33], [3.68, 16.99, 18.31], [1.84, 15.93, 19.75], [1.84, 18.05, 21.19], [3.65, 16.99, 24.04], [1.81, 15.94, 25.45], [1.83, 18.07, 26.94], [0.79, 14.23, 41.34], [2.64, 12.32, 41.19], [0.8, 12.32, 39.56], [2.63, 14.23, 39.57], [0.8, 14.23, 37.79], [2.64, 12.32, 37.79], [0.8, 12.32, 36.04], [2.64, 14.23, 36.04], [0.8, 14.23, 34.26], [2.64, 12.32, 34.26], [0.81, 12.32, 32.51], [2.65, 14.23, 32.51], [0.82, 14.22, 30.75], [2.66, 12.32, 30.75], [0.84, 12.33, 29.01], [2.66, 14.24, 29.0], [0.79, 10.41, 41.34], [2.64, 8.49, 41.19], [0.8, 8.5, 39.56], [2.63, 10.4, 39.57], [0.8, 10.41, 37.79], [2.64, 8.49, 37.79], [0.8, 8.5, 36.04], [2.64, 10.41, 36.04], [0.8, 10.41, 34.26], [2.64, 8.5, 34.26], [0.78, 8.49, 32.51], [2.63, 10.41, 32.5], [0.78, 10.41, 30.76], [2.6, 8.5, 30.74], [0.74, 8.5, 29.04], [2.62, 10.42, 28.96], [0.79, 6.58, 41.34], [2.64, 4.67, 41.19], [0.8, 4.67, 39.56], [2.63, 6.58, 39.57], [0.8, 6.58, 37.79], [2.64, 4.67, 37.79], [0.8, 4.67, 36.04], [2.64, 6.59, 36.04], [0.8, 6.59, 34.26], [2.64, 4.67, 34.26], [0.81, 4.67, 32.51], [2.63, 6.58, 32.5], [0.79, 6.59, 30.75], [2.67, 4.67, 30.74], [0.86, 4.67, 29.02], [2.64, 6.55, 28.95], [0.79, 2.76, 41.34], [2.64, 0.85, 41.19], [0.8, 0.85, 39.56], [2.63, 2.76, 39.57], [0.8, 2.76, 37.79], [2.64, 0.85, 37.79], [0.8, 0.85, 36.04], [2.64, 2.76, 36.04], [0.8, 2.76, 34.26], [2.64, 0.85, 34.26], [0.79, 0.85, 32.5], [2.64, 2.76, 32.5], [0.82, 2.77, 30.75], [2.61, 0.85, 30.75], [0.75, 0.85, 28.99], [2.64, 2.76, 28.98], [0.79, 18.05, 41.34], [2.64, 16.14, 41.19], [0.8, 16.14, 39.56], [2.63, 18.05, 39.57], [0.8, 18.05, 37.79], [2.64, 16.14, 37.79], [0.8, 16.14, 36.04], [2.64, 18.05, 36.04], [0.8, 18.05, 34.26], [2.64, 16.14, 34.26], [0.79, 16.14, 32.5], [2.62, 18.05, 32.51], [0.76, 18.05, 30.74], [2.62, 16.14, 30.75], [0.77, 16.13, 28.99], [2.61, 18.05, 29.02]], "relaxed_positions_A": [[1.84, 1.05, 6.66], [3.67, 19.1, 8.09], [3.68, 2.12, 9.53], [1.84, 1.06, 12.45], [0.0, 0.0, 13.89], [3.68, 2.12, 15.33], [1.84, 1.06, 18.31], [0.0, 0.0, 19.75], [3.68, 2.12, 21.19], [1.84, 1.12, 24.06], [3.68, 0.02, 25.43], [0.02, 2.09, 27.07], [3.68, 4.24, 6.66], [1.84, 3.17, 8.09], [1.84, 5.3, 9.53], [3.68, 4.25, 12.45], [1.84, 3.19, 13.89], [1.84, 5.31, 15.33], [3.68, 4.25, 18.31], [1.84, 3.19, 19.75], [1.84, 5.31, 21.19], [3.68, 4.22, 24.12], [1.85, 3.21, 25.56], [1.78, 5.39, 27.04], [1.84, 7.42, 6.66], [3.67, 6.36, 8.09], [3.68, 8.49, 9.53], [1.84, 7.43, 12.45], [3.68, 6.37, 13.89], [3.68, 8.49, 15.33], [1.84, 7.43, 18.31], [3.68, 6.37, 19.75], [3.68, 8.49, 21.19], [1.81, 7.43, 24.04], [3.65, 6.41, 25.46], [3.7, 8.51, 26.96], [3.68, 10.61, 6.66], [1.84, 9.54, 8.09], [1.84, 11.67, 9.53], [3.68, 10.62, 12.45], [1.84, 9.56, 13.89], [1.84, 11.68, 15.33], [3.68, 10.62, 18.31], [1.84, 9.56, 19.75], [1.84, 11.68, 21.19], [3.69, 10.67, 24.07], [1.85, 9.58, 25.46], [1.84, 11.64, 27.07], [1.84, 13.79, 6.66], [3.67, 12.73, 8.09], [3.68, 14.86, 9.53], [1.84, 13.8, 12.45], [3.68, 12.74, 13.89], [3.68, 14.86, 15.33], [1.84, 13.8, 18.31], [3.68, 12.74, 19.75], [3.68, 14.86, 21.19], [1.84, 13.78, 24.12], [3.67, 12.75, 25.57], [3.64, 14.95, 27.05], [3.68, 16.98, 6.66], [1.84, 15.91, 8.09], [1.84, 18.05, 9.53], [3.68, 16.99, 12.45], [1.84, 15.93, 13.89], [1.84, 18.05, 15.33], [3.68, 16.99, 18.31], [1.84, 15.93, 19.75], [1.84, 18.05, 21.19], [3.66, 16.99, 24.04], [1.82, 15.94, 25.46], [1.86, 18.08, 26.94], [0.79, 14.23, 41.37], [2.63, 12.31, 41.21], [0.79, 12.32, 39.58], [2.63, 14.22, 39.59], [0.79, 14.23, 37.82], [2.63, 12.31, 37.81], [0.79, 12.32, 36.06], [2.63, 14.23, 36.06], [0.79, 14.23, 34.28], [2.63, 12.32, 34.28], [0.8, 12.32, 32.53], [2.64, 14.23, 32.53], [0.83, 14.21, 30.77], [2.65, 12.32, 30.77], [0.83, 12.32, 29.03], [2.68, 14.24, 29.02], [0.79, 10.4, 41.37], [2.63, 8.49, 41.21], [0.79, 8.49, 39.58], [2.63, 10.4, 39.59], [0.79, 10.4, 37.82], [2.63, 8.49, 37.81], [0.79, 8.49, 36.06], [2.63, 10.4, 36.06], [0.79, 10.4, 34.28], [2.63, 8.49, 34.28], [0.78, 8.49, 32.53], [2.62, 10.41, 32.53], [0.77, 10.41, 30.78], [2.6, 8.49, 30.76], [0.73, 8.51, 29.06], [2.6, 10.42, 28.99], [0.79, 6.58, 41.37], [2.63, 4.67, 41.21], [0.79, 4.67, 39.58], [2.63, 6.58, 39.59], [0.79, 6.58, 37.82], [2.63, 4.67, 37.81], [0.79, 4.67, 36.06], [2.63, 6.58, 36.06], [0.79, 6.58, 34.28], [2.63, 4.67, 34.28], [0.81, 4.67, 32.52], [2.63, 6.58, 32.52], [0.79, 6.59, 30.77], [2.67, 4.67, 30.77], [0.87, 4.67, 29.05], [2.65, 6.54, 28.97], [0.79, 2.76, 41.37], [2.63, 0.85, 41.21], [0.79, 0.85, 39.58], [2.63, 2.76, 39.59], [0.79, 2.76, 37.82], [2.63, 0.85, 37.81], [0.79, 0.85, 36.06], [2.63, 2.76, 36.06], [0.79, 2.76, 34.28], [2.63, 0.85, 34.28], [0.78, 0.85, 32.52], [2.64, 2.75, 32.53], [0.81, 2.76, 30.76], [2.61, 0.85, 30.77], [0.73, 0.84, 29.01], [2.64, 2.75, 28.99], [0.79, 18.05, 41.37], [2.63, 16.14, 41.21], [0.79, 16.14, 39.58], [2.63, 18.05, 39.59], [0.79, 18.05, 37.82], [2.63, 16.14, 37.81], [0.79, 16.14, 36.06], [2.63, 18.05, 36.06], [0.79, 18.05, 34.28], [2.63, 16.14, 34.28], [0.79, 16.14, 32.52], [2.62, 18.05, 32.53], [0.76, 18.04, 30.76], [2.62, 16.14, 30.77], [0.78, 16.11, 29.01], [2.59, 18.05, 29.03]], "largest_force_eV_per_A": 0.032}, "notes_on_the_results": {"warnings": ["The Fermi level has reached r²SCAN's own conduction band, whose carriers hold it back, so the barriers are less sure. The edges are read just behind the relaxed atoms."]}, "run_times": ["structure search with the learned potential PET-MAD and D3 (152 atoms): 203 s on 16 vCPUs (AMD EPYC).", "r²SCAN+rVV10 potentials and edges of a bulk crystal in our DFT code (3 atoms): 11 s on 16 vCPUs (Intel Xeon).", "HSE06 band edges of a bulk crystal in our DFT code (3 atoms): 8 s on 16 vCPUs (AMD EPYC).", "r²SCAN+rVV10 relaxation of a slab in our DFT code, 5 runs (72 to 152 atoms): 25 to 740 s each on 16 vCPUs (AMD EPYC, Intel Xeon).", "r²SCAN+rVV10 single point of a slab in our DFT code, 2 runs (152 atoms): 328 to 414 s each on 60 vCPUs (AMD EPYC).", "r²SCAN+rVV10 single point of a slab in our DFT code, 3 runs (72 to 80 atoms): 50 to 166 s each on 16 vCPUs (AMD EPYC)."]}